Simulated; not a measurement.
{"material": "I4/mmm Ba₂HfS₄(001) on F-43m GaAs(100)", "family": "junctions of semiconductors and insulators", "design": {"substrate": "GaAs", "film": "Ba2HfS4", "fit": 1}, "method": "One abrupt interface between two stoichiometric slabs in vacuum, at 0 K, with the film strained to the substrate. Indices are on the axes of each space group's standard setting. Each crystal was relaxed beforehand in r²SCAN+rVV10 in VASP. The learned potential PET-MAD ranked its faces and endings, and with D3 chose the arrangement, and but for magnetic metals and some other magnets set the film's thinning and inner displacements and each slab's far face, which DFT holds as they are. r²SCAN+rVV10 in our DFT code (PAW, 480 eV, dipole correction) relaxed up to 6 Å on each side of the interface, and the same atoms of each slab alone, for up to three pairs of endings. The values are those of the pair with the highest work of separation less the cost of its two cuts, which is the potential's less what the bare slabs gain in DFT. Band edges are those of the unstrained bulk crystals in HSE06, plus any spin–orbit shift from r²SCAN in VASP, lined up by the atoms' potentials in each slab's middle, and followed to the interface along any field there.", "check_against_measurements": {"summary": "The valence offsets were compared with published measurements on 103 pairs, whatever face was measured, and the conduction offsets on 40, many of them derived from measured gaps. They were 0.91 and 0.93 eV off (root mean square). Half of the valence offsets were within 0.38 eV, but 19 missed by over 1 eV, and the worst by 3.9 eV. Sorted afterwards, those with a face that is said to be made neutral by a partly filled plane, or with a warning of a field, did no better than predicting no change, and those with a gap of over 6 eV were about 1.2 eV off. The work and the dipole are unchecked. About a fifth of the library was added after this comparison: most of its magnets, ordered alloys and semimetals, every crystal of over 24 atoms, and those with Pr, Nd or a noble gas.", "properties": {"valence offset": {"bar": "missed, with a mean error in a change of 0.92 eV, against a bar of 0.35 and 1.76 for predicting no change", "least_change_taken_as_resolved": "0.95 eV"}, "conduction offset": {"bar": "missed, with a mean error in a change of 0.70 eV, against a bar of 0.35 and 1.42 for predicting no change", "least_change_taken_as_resolved": "0.95 eV"}}}, "known_limit": "Our DFT code often warns that a k-mesh, which is shifted off Γ, lacks the crystal's symmetry. For 107 bulk crystals with that warning, the HSE06 gaps were within 0.1 eV of VASP's. Its effect on the slabs is untested.", "warnings": ["Nothing tests how far the two crystals would react in time, or whether this interface could be grown. Other faces, endings or oxygen contents can give very different values."], "caution": "Some of these results are doubtful; see the notes after them.", "substrate": {"formula": "GaAs", "space_group": "F-43m", "lattice_lengths_A": [5.65, 5.65, 5.65], "face": "(100)", "cells_in_the_ending": 2, "outer_planes_before_relaxing": "Ga, As₂ at 1.4 Å, Ga₂ at 2.8 Å", "on_the_relaxed_bare_face": "each element's outermost atom lies at a depth of 0.0 Å for Ga and 0.1 Å for As", "hse06_gap_eV": 1.31, "r2scan_rvv10_gap_without_spin_orbit_coupling_eV": 1.02, "spin_orbit_coupling_included": true, "bare_ionisation_energy_eV": 4.86, "bare_electron_affinity_eV": 3.56}, "film": {"formula": "Ba2HfS4", "space_group": "I4/mmm", "lattice_lengths_A": [4.922, 4.922, 15.737], "face": "(001)", "cells_in_the_ending": 1, "outer_planes_before_relaxing": "S, Ba at 0.3 Å, HfS₂ at 2.6 Å", "on_the_relaxed_bare_face": "each element's outermost atom lies at a depth of 0.0 Å for S, 0.4 Å for Ba and 2.5 Å for Hf", "note": "The lattice lengths are the unstrained crystal's, and the bare levels the strained film's.", "hse06_gap_eV": 1.62, "r2scan_rvv10_gap_without_spin_orbit_coupling_eV": 1.15, "spin_orbit_coupling_included": true, "bare_ionisation_energy_eV": 5.0, "bare_electron_affinity_eV": 3.38}, "fit": "5 cells of Ba₂HfS₄(001) on 8 of GaAs(100), with [120] along [001], in 127.7 Å² and 233 atoms; the film is strained by +2.7% and +2.7% in the plane and −1.2% along its normal", "values": {"valence_offset_eV": -2.05, "conduction_offset_eV": -1.73, "work_of_separation_J_per_m2": 0.57, "shortest_distance_across_A": 2.37, "interface_dipole_eV": -1.91, "alignment": "a broken gap (type III), with the lower conduction edge in Ba₂HfS₄ and the higher valence edge in GaAs"}, "standard_errors": {"valence_offset_eV": 0.2, "conduction_offset_eV": 0.2, "interface_dipole_eV": 0.2}, "definitions": {"valence_offset_eV": "The film's valence edge less the substrate's.", "conduction_offset_eV": "The film's conduction edge less the substrate's.", "work_of_separation_J_per_m2": "The energy to part the interface into two relaxed slabs, with the film still strained.", "shortest_distance_across_A": "The shortest distance between an atom of the substrate and one of the film.", "interface_dipole_eV": "How far joining raises the film's levels against the substrate's, from where a common vacuum level puts them.", "standard_errors": "Rough allowances for tied endings, a field in a slab, charge in r²SCAN's bands or a semimetal's gap on the k-mesh. They aren't statistical, and leave out the method's own error."}, "search": ["the learned potential PET-MAD, with D3's dispersion, relaxed 32 placings of 2 pairs of endings, and has a work of separation of 0.59 J/m² for this one", "GaAs(100) is made neutral by a partly filled outer plane, and ends, before relaxing and in 2 cells of its face, in Ga, As₂ at 1.4 Å, Ga₂ at 2.8 Å", "Ba₂HfS₄ ends, before relaxing and in one cell of its face, in S, Ba at 0.3 Å, HfS₂ at 2.6 Å"], "other_endings": ["in the same DFT with GaAs ending in As, Ga₂ at 1.4 Å, As₂ at 2.8 Å, which ranks 0.50 J/m² behind: valence offset −0.64 eV, conduction offset −0.33 eV, dipole −1.62 eV and work of separation 0.45 J/m², with a bare ionisation energy of 5.98 eV for GaAs and S–As nearest across (its joined cell's furthest atom, of As, moved 0.93 Å; less sure, for states deep in a bare slab's gap)"], "bonding": "shortest distance across 2.37 Å (S–Ga, the film's atom first); contacts within 1.17 times their covalent radii and 0.7 Å of both atoms' shortest: S–Ga 3.1 per nm² at 2.37–2.45 Å, Ba–As 6.3 per nm² at 3.33–3.79 Å", "structure": {"cell_A": [[7.99, 7.99, 0.0], [-7.99, 7.99, 0.0], [0.0, 0.0, 57.6]], "symbols": "Ga As As Ga Ga As As Ga Ga As As Ga Ga As As Ga Ga As As Ga Ga As As Ga Ga As As Ga Ga As As Ga Ga As As Ga Ga As As Ga Ga As As Ga Ga As As Ga Ga As As Ga Ga As As Ga Ga As As Ga Ga As As Ga Ga As As Ga Ga As As Ga Ga As As Ga Ga As As Ga Ga As As Ga Ga As As Ga Ga As As Ga Ga As As Ga Ga As As Ga Ga As As Ga Ga As As Ga Ga As As Ga Ga As As Ga Ga As As Ga Ga As As Ga Ga As As Ga S Ba Hf S S Ba S S Ba Hf S S Ba S S Ba Hf S S Ba S S Ba Hf S S Ba S S Ba Hf S S Ba S S Ba Hf S S Ba S S Ba Hf S S Ba S S Ba Hf S S Ba S S Ba Hf S S Ba S S Ba Hf S S Ba S S Ba Hf S S Ba S S Ba Hf S S Ba S S Ba Hf S S Ba S S Ba Hf S S Ba S S Ba Hf S S Ba S", "substrate_atoms": 128, "positions_from_the_learned_potential_A": [[-7.99, 7.99, 7.06], [-0.0, 5.7, 7.16], [-0.01, 2.29, 7.16], [-2.0, 5.99, 8.66], [5.99, 9.99, 8.66], [-2.0, 3.99, 10.11], [2.0, 3.99, 10.11], [3.99, 11.98, 11.52], [-0.0, 3.99, 11.52], [-0.0, 5.99, 12.93], [-0.0, 2.0, 12.93], [-2.0, 5.99, 14.34], [-2.0, 2.0, 14.34], [-2.0, 3.99, 15.76], [2.0, 3.99, 15.76], [0.0, 0.0, 17.17], [-0.0, 3.99, 17.17], [-0.0, 5.99, 18.58], [-0.0, 2.0, 18.58], [-2.0, 5.99, 19.99], [-2.0, 2.0, 19.99], [-2.0, 3.99, 21.41], [2.0, 3.99, 21.41], [-0.0, 0.01, 22.83], [0.0, 3.96, 22.83], [0.01, 5.97, 24.21], [0.02, 1.97, 24.26], [-5.91, 9.88, 25.61], [-1.96, 2.04, 25.73], [-2.05, 4.04, 27.22], [2.47, 3.9, 26.94], [0.3, 4.16, 27.75], [-3.99, 3.99, 7.06], [-4.0, 9.7, 7.16], [-4.0, 6.28, 7.16], [1.99, 2.0, 8.66], [1.99, 13.98, 8.66], [-6.0, 7.99, 10.11], [-2.0, 7.99, 10.11], [7.99, 7.99, 11.52], [-3.99, 7.99, 11.52], [-3.99, 9.99, 12.93], [-3.99, 5.99, 12.93], [2.0, 2.0, 14.34], [2.0, 13.98, 14.34], [-5.99, 7.99, 15.76], [-2.0, 7.99, 15.76], [-3.99, 3.99, 17.17], [-3.99, 7.99, 17.17], [-3.99, 9.99, 18.58], [-3.99, 5.99, 18.58], [2.0, 2.0, 19.99], [2.0, 13.98, 19.99], [-5.99, 7.99, 21.41], [-2.0, 7.99, 21.41], [-3.99, 4.0, 22.85], [-3.99, 7.92, 22.81], [-3.98, 9.94, 24.14], [-4.0, 5.96, 24.29], [-1.94, 6.02, 25.68], [1.95, 13.94, 25.73], [-6.07, 7.95, 27.2], [-1.65, 8.06, 27.09], [-3.79, 7.49, 27.87], [-3.99, 11.98, 7.06], [3.99, 9.7, 7.16], [3.99, 6.28, 7.16], [1.99, 9.99, 8.66], [1.99, 5.99, 8.66], [1.99, 7.99, 10.11], [5.99, 7.99, 10.11], [-0.0, 7.99, 11.52], [3.99, 7.99, 11.52], [3.99, 9.99, 12.93], [3.99, 5.99, 12.93], [2.0, 9.99, 14.34], [2.0, 5.99, 14.34], [2.0, 7.99, 15.76], [5.99, 7.99, 15.76], [3.99, 3.99, 17.17], [3.99, 7.99, 17.17], [3.99, 9.99, 18.58], [3.99, 5.99, 18.58], [2.0, 9.99, 19.99], [2.0, 5.99, 19.99], [2.0, 7.99, 21.41], [5.99, 7.99, 21.41], [4.0, 4.0, 22.82], [3.99, 8.06, 22.81], [4.0, 10.01, 24.29], [3.98, 6.05, 24.14], [5.9, 6.12, 25.63], [2.04, 5.96, 25.61], [1.63, 7.91, 27.08], [6.05, 8.05, 27.22], [3.77, 8.47, 27.9], [0.0, 7.99, 7.06], [-0.0, 13.69, 7.16], [-0.01, 10.28, 7.16], [5.99, 5.99, 8.66], [-2.0, 9.99, 8.66], [-2.0, 11.98, 10.11], [2.0, 11.98, 10.11], [3.99, 3.99, 11.52], [-0.0, 11.98, 11.52], [-0.0, 13.98, 12.93], [-0.0, 9.99, 12.93], [5.99, 5.99, 14.34], [-2.0, 9.99, 14.34], [-2.0, 11.98, 15.76], [2.0, 11.98, 15.76], [-0.0, 7.99, 17.17], [-0.0, 11.98, 17.17], [-0.0, 13.98, 18.58], [-0.0, 9.99, 18.58], [5.99, 5.99, 19.99], [-2.0, 9.99, 19.99], [-2.0, 11.98, 21.41], [2.0, 11.98, 21.41], [-0.0, 7.99, 22.84], [-0.01, 12.02, 22.83], [-0.03, 14.02, 24.26], [-0.02, 10.02, 24.22], [1.94, 9.96, 25.68], [-2.05, 10.02, 25.62], [-2.47, 12.1, 26.96], [2.06, 11.94, 27.21], [-0.29, 11.78, 27.75], [1.59, 4.73, 50.54], [-0.0, 7.94, 50.08], [1.59, 4.74, 48.05], [2.39, 7.14, 48.01], [-0.81, 5.54, 48.01], [-0.01, 7.94, 45.83], [1.59, 4.74, 45.48], [-0.01, 7.94, 42.77], [1.59, 4.74, 42.42], [-0.01, 7.94, 40.24], [-0.81, 5.54, 40.23], [2.39, 7.14, 40.24], [-1.61, 11.13, 38.06], [-0.01, 7.94, 37.71], [1.59, 4.74, 34.99], [-0.01, 7.94, 34.65], [-1.55, 11.11, 32.52], [-2.41, 8.78, 32.32], [0.84, 10.28, 32.55], [-0.0, 7.96, 30.14], [-0.98, 11.18, 29.93], [-1.61, 11.13, 50.54], [4.79, 6.34, 50.08], [-1.61, 11.13, 48.05], [-0.8, 13.53, 48.01], [-4.0, 11.93, 48.01], [4.78, 6.34, 45.83], [-1.61, 11.13, 45.48], [4.79, 6.34, 42.77], [-1.61, 11.13, 42.42], [4.78, 6.34, 40.24], [-4.0, 11.93, 40.23], [-0.81, 13.53, 40.24], [3.19, 9.53, 38.06], [4.79, 6.34, 37.71], [-1.61, 11.13, 34.99], [4.78, 6.34, 34.65], [3.19, 9.48, 32.53], [2.39, 7.11, 32.31], [5.56, 8.67, 32.52], [5.38, 6.07, 30.05], [3.35, 9.6, 29.89], [-0.01, 15.92, 50.54], [-1.6, 3.15, 50.08], [-0.01, 15.93, 48.05], [0.79, 2.34, 48.01], [5.59, 8.74, 48.01], [-1.61, 3.14, 45.83], [-0.01, 15.93, 45.48], [-1.61, 3.14, 42.77], [-0.01, 15.93, 42.42], [-1.61, 3.14, 40.24], [5.58, 8.74, 40.23], [0.79, 2.34, 40.24], [-3.21, 6.34, 38.06], [-1.61, 3.14, 37.71], [-0.01, 15.93, 34.99], [-1.61, 3.14, 34.65], [-3.22, 6.4, 32.53], [4.0, 11.93, 32.47], [-0.86, 5.6, 32.53], [-1.77, 3.01, 30.4], [-3.43, 6.38, 29.88], [-3.21, 6.33, 50.54], [-4.8, 9.54, 50.08], [-3.21, 6.34, 48.05], [-2.4, 8.73, 48.01], [-5.6, 7.14, 48.01], [-4.8, 9.53, 45.83], [-3.2, 6.34, 45.48], [-4.8, 9.54, 42.77], [-3.21, 6.34, 42.42], [-4.8, 9.54, 40.24], [-5.6, 7.14, 40.23], [-2.41, 8.74, 40.24], [1.59, 4.74, 38.06], [-4.8, 9.54, 37.71], [-3.2, 6.34, 34.99], [-4.8, 9.54, 34.65], [1.53, 4.77, 32.51], [0.76, 2.37, 32.53], [-4.0, 11.93, 32.17], [-5.35, 9.72, 30.11], [0.99, 4.68, 29.95], [3.19, 9.53, 50.54], [1.59, 12.73, 50.08], [3.18, 9.53, 48.05], [3.99, 11.93, 48.01], [0.79, 10.34, 48.01], [1.59, 12.73, 45.83], [3.19, 9.54, 45.48], [1.59, 12.73, 42.77], [3.19, 9.54, 42.42], [1.59, 12.73, 40.24], [0.79, 10.33, 40.23], [3.98, 11.93, 40.24], [-0.01, 15.93, 38.06], [1.59, 12.73, 37.71], [3.19, 9.54, 34.99], [1.59, 12.73, 34.65], [-0.02, 15.92, 32.52], [-0.79, 13.5, 32.55], [-5.58, 7.19, 32.57], [1.76, 12.84, 30.43], [0.02, 15.86, 30.09]], "relaxed_positions_A": [[-7.99, 7.99, 7.06], [-0.0, 5.7, 7.16], [-0.01, 2.29, 7.16], [-2.0, 5.99, 8.66], [5.99, 9.99, 8.66], [-2.0, 3.99, 10.11], [2.0, 3.99, 10.11], [3.99, 11.98, 11.52], [0.0, 3.99, 11.52], [0.0, 5.99, 12.93], [0.0, 2.0, 12.93], [-2.0, 5.99, 14.34], [-2.0, 2.0, 14.34], [-2.0, 3.99, 15.76], [2.0, 3.99, 15.76], [0.0, 0.0, 17.17], [0.0, 3.99, 17.17], [0.0, 5.99, 18.58], [0.0, 2.0, 18.58], [-2.0, 5.99, 19.99], [-2.0, 2.0, 19.99], [-2.0, 3.99, 21.41], [2.0, 3.99, 21.41], [0.0, 0.0, 22.82], [0.0, 3.96, 22.82], [0.02, 5.96, 24.22], [0.02, 1.97, 24.26], [-5.91, 9.87, 25.61], [-1.97, 2.05, 25.7], [-2.08, 4.04, 27.21], [2.43, 3.89, 26.98], [0.25, 4.16, 27.69], [-3.99, 3.99, 7.06], [-4.0, 9.7, 7.16], [-4.0, 6.28, 7.16], [1.99, 2.0, 8.66], [1.99, 13.98, 8.66], [-6.0, 7.99, 10.11], [-2.0, 7.99, 10.11], [7.99, 7.99, 11.52], [-3.99, 7.99, 11.52], [-3.99, 9.99, 12.93], [-3.99, 5.99, 12.93], [2.0, 2.0, 14.34], [2.0, 13.98, 14.34], [-5.99, 7.99, 15.76], [-2.0, 7.99, 15.76], [-3.99, 3.99, 17.17], [-3.99, 7.99, 17.17], [-3.99, 9.99, 18.58], [-3.99, 5.99, 18.58], [2.0, 2.0, 19.99], [2.0, 13.98, 19.99], [-5.99, 7.99, 21.41], [-2.0, 7.99, 21.41], [-4.0, 4.0, 22.84], [-3.99, 7.93, 22.81], [-3.98, 9.94, 24.14], [-4.0, 5.97, 24.29], [-1.94, 6.02, 25.67], [1.96, 13.93, 25.7], [-6.09, 7.93, 27.19], [-1.69, 8.06, 27.1], [-3.83, 7.46, 27.85], [-3.99, 11.98, 7.06], [3.99, 9.7, 7.16], [3.99, 6.28, 7.16], [1.99, 9.99, 8.66], [1.99, 5.99, 8.66], [1.99, 7.99, 10.11], [5.99, 7.99, 10.11], [0.0, 7.99, 11.52], [3.99, 7.99, 11.52], [3.99, 9.99, 12.93], [3.99, 5.99, 12.93], [2.0, 9.99, 14.34], [2.0, 5.99, 14.34], [2.0, 7.99, 15.76], [5.99, 7.99, 15.76], [3.99, 3.99, 17.17], [3.99, 7.99, 17.17], [3.99, 9.99, 18.58], [3.99, 5.99, 18.58], [2.0, 9.99, 19.99], [2.0, 5.99, 19.99], [2.0, 7.99, 21.41], [5.99, 7.99, 21.41], [4.0, 4.0, 22.81], [3.99, 8.05, 22.8], [3.99, 10.01, 24.28], [3.99, 6.04, 24.15], [5.92, 6.12, 25.62], [2.05, 5.97, 25.61], [1.68, 7.91, 27.1], [6.08, 8.06, 27.22], [3.82, 8.5, 27.87], [0.0, 7.99, 7.06], [-0.0, 13.69, 7.16], [-0.01, 10.28, 7.16], [5.99, 5.99, 8.66], [-2.0, 9.99, 8.66], [-2.0, 11.98, 10.11], [2.0, 11.98, 10.11], [3.99, 3.99, 11.52], [0.0, 11.98, 11.52], [0.0, 13.98, 12.93], [0.0, 9.99, 12.93], [5.99, 5.99, 14.34], [-2.0, 9.99, 14.34], [-2.0, 11.98, 15.76], [2.0, 11.98, 15.76], [0.0, 7.99, 17.17], [0.0, 11.98, 17.17], [0.0, 13.98, 18.58], [0.0, 9.99, 18.58], [5.99, 5.99, 19.99], [-2.0, 9.99, 19.99], [-2.0, 11.98, 21.41], [2.0, 11.98, 21.41], [-0.0, 7.99, 22.83], [-0.0, 12.02, 22.83], [-0.02, 14.01, 24.26], [-0.02, 10.01, 24.22], [1.94, 9.95, 25.67], [-2.05, 10.0, 25.61], [-2.42, 12.1, 26.98], [2.09, 11.94, 27.21], [-0.24, 11.79, 27.7], [1.59, 4.73, 50.54], [-0.01, 7.94, 50.09], [1.59, 4.74, 48.05], [2.39, 7.14, 48.01], [-0.81, 5.54, 48.01], [-0.01, 7.94, 45.83], [1.59, 4.74, 45.48], [-0.01, 7.94, 42.77], [1.59, 4.74, 42.42], [-0.01, 7.94, 40.24], [-0.81, 5.54, 40.24], [2.39, 7.14, 40.24], [-1.61, 11.13, 38.06], [-0.01, 7.94, 37.71], [1.59, 4.74, 35.0], [-0.01, 7.94, 34.65], [-1.56, 11.12, 32.48], [-2.42, 8.78, 32.32], [0.84, 10.28, 32.56], [-0.01, 7.95, 30.08], [-1.0, 11.18, 29.95], [-1.61, 11.13, 50.54], [4.79, 6.34, 50.09], [-1.61, 11.13, 48.05], [-0.81, 13.53, 48.01], [-4.0, 11.93, 48.01], [4.78, 6.34, 45.83], [-1.61, 11.13, 45.48], [4.78, 6.34, 42.77], [-1.61, 11.13, 42.42], [4.78, 6.34, 40.24], [-4.01, 11.93, 40.24], [-0.81, 13.53, 40.24], [3.18, 9.53, 38.06], [4.78, 6.34, 37.71], [-1.61, 11.13, 35.0], [4.78, 6.34, 34.65], [3.19, 9.48, 32.5], [2.39, 7.11, 32.32], [5.56, 8.69, 32.53], [5.33, 6.09, 30.02], [3.34, 9.62, 29.9], [-0.01, 15.92, 50.54], [-1.6, 3.15, 50.09], [-0.01, 15.93, 48.05], [0.79, 2.34, 48.01], [5.58, 8.74, 48.01], [-1.61, 3.14, 45.83], [-0.01, 15.93, 45.48], [-1.61, 3.14, 42.77], [-0.01, 15.93, 42.42], [-1.61, 3.14, 40.24], [5.58, 8.74, 40.24], [0.79, 2.34, 40.24], [-3.21, 6.34, 38.06], [-1.61, 3.14, 37.71], [-0.01, 15.93, 35.0], [-1.61, 3.14, 34.65], [-3.21, 6.4, 32.5], [3.99, 11.94, 32.5], [-0.86, 5.6, 32.55], [-1.79, 3.05, 30.38], [-3.4, 6.33, 29.89], [-3.21, 6.33, 50.54], [-4.8, 9.54, 50.09], [-3.21, 6.34, 48.05], [-2.4, 8.73, 48.01], [-5.6, 7.14, 48.01], [-4.81, 9.53, 45.83], [-3.21, 6.34, 45.48], [-4.8, 9.54, 42.77], [-3.21, 6.34, 42.42], [-4.81, 9.54, 40.24], [-5.6, 7.14, 40.24], [-2.41, 8.73, 40.24], [1.59, 4.74, 38.06], [-4.8, 9.53, 37.71], [-3.21, 6.34, 35.0], [-4.81, 9.54, 34.65], [1.54, 4.77, 32.47], [0.76, 2.36, 32.53], [-4.01, 11.93, 32.19], [-5.32, 9.71, 30.08], [0.99, 4.69, 29.96], [3.18, 9.53, 50.54], [1.59, 12.73, 50.09], [3.18, 9.53, 48.05], [3.99, 11.93, 48.01], [0.79, 10.33, 48.01], [1.59, 12.73, 45.83], [3.19, 9.53, 45.48], [1.59, 12.73, 42.77], [3.18, 9.54, 42.42], [1.59, 12.73, 40.24], [0.79, 10.33, 40.24], [3.98, 11.93, 40.24], [-0.01, 15.93, 38.06], [1.59, 12.73, 37.71], [3.19, 9.54, 35.0], [1.59, 12.73, 34.65], [-0.02, 15.93, 32.5], [-0.8, 13.51, 32.55], [-5.58, 7.19, 32.57], [1.77, 12.83, 30.4], [0.02, 15.85, 30.09]], "largest_force_eV_per_A": 0.012}, "notes_on_the_results": {"warnings": ["GaAs's bare levels, and so the dipole, are those of its partly filled plane, and may be far from a real surface's. So may the line-up, where the crystals hardly bond.", "The slab of Ba₂HfS₄ carries a field, by which its levels are put 0.15 eV lower at the interface than in its middle. The values are less sure for that.", "In the slab of Ba₂HfS₄, the elements' potentials have shifted from the bulk's by amounts that differ by 0.32 eV, and their mean places its edges.", "In r²SCAN's narrower gaps the two crystals' bands overlap, so charge that passes between them may make the offsets too small."]}, "run_times": ["structure search with the learned potential PET-MAD and D3 (233 atoms): 727 s on 16 vCPUs (AMD EPYC).", "r²SCAN+rVV10 potentials and edges of a bulk crystal in our DFT code, 2 runs (2 to 7 atoms): 9 to 10 s each on 16 vCPUs (AMD EPYC, Intel Xeon).", "HSE06 band edges of a bulk crystal in our DFT code, 2 runs (2 to 7 atoms): 9 to 11 s each on 16 vCPUs (AMD EPYC, Intel Xeon).", "r²SCAN+rVV10 relaxation of a slab in our DFT code, 5 runs (105 to 233 atoms): 116 to 1,786 s each on 16 vCPUs (AMD EPYC, Intel Xeon).", "r²SCAN+rVV10 single point of a slab in our DFT code, 5 runs (105 to 233 atoms): 54 to 531 s each on 16 vCPUs (AMD EPYC)."]}